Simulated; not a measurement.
{"title": "Diffusion of Cd through Nb₄N₃, as an interstitial", "series": ["Cd in conducting nitrides, between the sites", "Guests in Nb₄N₃, between the sites"], "method": "Plane-wave PAW DFT in our DFT code, in a neutral periodic cell of the ideal crystal, of fixed size, at 0 K, with no zero-point energy or spin–orbit coupling. The learned potentials PET-MAD-S 1.6 and PET-OMat-S 1.0 proposed starting structures, and give none of the values. r²SCAN relaxed them with quicker settings: a 2×2×2 k-mesh, a smearing of 0.2 eV, coarser grids, larger cores for a host's late metals, and plane waves that fade out around 390 eV. r²SCAN's energies are single points at those structures, on a 6×6×6 mesh (interpolated from a coarser one) with that cutoff at 510 eV and a search for lower electronic and magnetic states, and are extrapolated from a smearing of 0.1 eV to none. PBEsol, RPBE and optB86b-vdW gave single points on the coarse mesh, with spin only where r²SCAN has moments and with those structures stretched to each one's own lattice, and take r²SCAN's correction for the mesh.", "search": "As the barrier was high, each potential first led a narrow search of its own. Since a low form had been set aside, a wider search let a displaced atom go about 6.1 Å from the guest, in place of 4.7. That one is kept, and with the quicker settings its highest saddle lay 0.79 eV lower in r²SCAN. In it the potential found 26 forms and tried 111 paths between them. Over all the searches, r²SCAN made 82 relaxations, screened the saddles that could matter by single points, and made 41 climbing-image elastic bands, from bent starts. No saddle's vibrations were calculated. The search lets the guest push out a host atom that stays near, but adds no other defect to the ideal crystal. This is diffusion through the perfect lattice, while in a real film grain boundaries are often much faster.", "definitions": "The migration barrier is the highest saddle of the lowest path found on which the guest can travel without end, over the defect's lowest form. The highest saddle over the guest's own element is the solution energy plus the barrier. The guest comes from hexagonal close-packed Cd. A relaxation volume is by how much the defect would swell the crystal at a fixed shape (which the bulk modulus also assumes), and directions are on the conventional cell's three axes.", "known_errors": "Interstitials' barriers in compounds haven't been checked against measurements. In tests, a final mesh 1.6 times as dense moved 9 barriers by 0.01 eV on average (0.4% of their size, and 0.03 eV at most), and 21 vacancies' formation energies by 0.03 eV on average (1.4% of their size, and 0.13 eV at most). Cells of twice the size moved 14 barriers by 0.09 eV on average (3.0% of their size, and 0.39 eV at most), and 12 vacancies' formation energies by 0.07 eV on average (2.3% of their size, and 0.29 eV at most). VASP in our DFT code's place moved 7 barriers by 0.01 eV on average (0.3% of their size, and 0.02 eV at most), and 4 vacancies' formation energies by 0.01 eV on average (0.3% of their size, and 0.02 eV at most). The search can miss a lower path or form. Of 53 routes that a test searched again, twice as hard and with other potentials, 4 ended with a saddle or a resting form over 0.1 eV lower, and 2 with one that much higher, by up to 23% of the barrier. ", "host": {"name": "Nb₄N₃", "structure": "Nb₄N₃ type, which is rock salt with ordered vacancies on a quarter of the nitrogen sites", "space_group": "I4/mmm (139)", "r²SCAN lattice constants, Å": [4.396, 4.396, 8.615], "r²SCAN bulk modulus, GPa": 299, "supercell": "112 sites, at least 12.31 Å from their images", "formation energy, eV per atom": {"r²SCAN": -1.13, "PBEsol": -1.17, "RPBE": -0.84, "optB86b-vdW": -1.16}, "r²SCAN mean Bader charges, e": {"Nb": 1.36, "N": -1.82}, "r²SCAN chemical potentials, in eV from the pure elements'": {"Nb-rich (where N vacancies cost nothing)": {"Nb": -0.1, "N": -2.51}, "N-rich (where Nb vacancies cost nothing)": {"Nb": -1.73, "N": -0.34}}}, "values": {"migration barrier, eV": {"r²SCAN": 3.05, "PBEsol": 3.32, "RPBE": 2.83, "optB86b-vdW": 3.2}, "solution energy, eV": {"r²SCAN": 7.24, "PBEsol": 6.76, "RPBE": 7.01, "optB86b-vdW": 6.7}, "highest saddle over the guest's own element, eV": {"r²SCAN": 10.29, "PBEsol": 10.08, "RPBE": 9.84, "optB86b-vdW": 9.9}, "directions": "That barrier is for travel within the (0 0 1) plane or any equivalent.", "migration barrier in all three dimensions (an upper bound), eV": {"r²SCAN": 3.92, "PBEsol": 4.39, "RPBE": 3.75, "optB86b-vdW": 4.17}, "agreement": "r²SCAN, PBEsol, RPBE and optB86b-vdW put the migration barrier from 2.83 to 3.32 eV, a spread of 16% of r²SCAN's value."}, "rates": {"about": "Each is log₁₀ of a rate in s⁻¹, as ν exp(−E/kT) with that functional's energy. ν is 11 THz, the frequency in a sine-shaped well of the limiting hop's r²SCAN height, length and mass. That leaves out the entropy and the number of equivalent hops, which can add two or more decades, and an error of 0.1 eV is 0.75 decades at 400 °C.", "one interstitial's passages over the highest saddle": {"100 °C": {"r²SCAN": -28.2, "PBEsol": -31.9, "RPBE": -25.2, "optB86b-vdW": -30.1}, "400 °C": {"r²SCAN": -9.8, "PBEsol": -11.9, "RPBE": -8.2, "optB86b-vdW": -10.9}, "800 °C": {"r²SCAN": -1.3, "PBEsol": -2.6, "RPBE": -0.3, "optB86b-vdW": -2.0}}}, "the lowest form, in r²SCAN": {"form": "The guest lies off the sites, 2.08 Å from the nearest.", "guest's nearest atoms' distances, Å": {"Nb": [2.47, 2.47, 2.5, 2.5, 2.5, 2.5], "N": [3.09, 3.09, 3.09, 3.09, 3.09, 3.09, 3.09, 3.09, 3.12, 3.12, 3.12, 3.12]}, "guest's Bader charge, e": -0.63, "guest's Bader volume, Å³": 16.4, "guest's moment, μB": 0.0, "relaxation volume, Å³": 18.2, "atoms around the guest (x y z from it, Å)": "Nb 0.00 0.01 2.47; Nb -0.01 0.00 -2.47; Nb 2.50 0.00 0.00; Nb 0.00 -2.50 0.00; Nb 0.00 2.50 0.00; Nb -2.50 0.00 0.00; N 2.21 0.00 2.16; N 2.21 0.00 -2.16; N 0.00 -2.21 2.16; N 0.00 2.21 2.15; N 0.00 -2.21 -2.16; N -2.21 0.00 2.16; N 0.00 2.21 -2.16; N -2.21 0.00 -2.16; N 2.21 -2.21 0.00; N 2.21 2.21 0.00; N -2.21 -2.21 0.00; N -2.21 2.21 0.00"}, "the highest saddle, in r²SCAN": {"on a hop in which": "an atom of N moves 3.07 Å", "that atom's nearest atoms' distances, Å": {"Nb": [1.9, 1.92, 2.05, 2.26], "N": [2.47]}, "guest's nearest atoms' distances, Å": {"Nb": [2.46, 2.49, 2.5, 2.51, 2.54, 2.56], "N": [3.0, 3.01, 3.06, 3.11, 3.12, 3.13, 3.14, 3.15]}, "guest's Bader charge, e": -0.7, "guest's Bader volume, Å³": 17.0, "guest's moment, μB": 0.0, "relaxation volume, Å³": 26.0, "atoms around the guest (x y z from it, Å)": "Nb -0.32 0.09 -2.44; Nb -0.10 -2.48 0.19; Nb 2.49 0.13 0.18; Nb -0.13 0.10 2.50; Nb -0.08 2.54 0.10; Nb -2.56 0.10 0.14; N 2.26 0.19 -1.96; N 2.15 -2.10 0.21; N -0.08 2.26 -2.06; N -0.08 -2.11 2.29; N -2.29 -2.12 0.13; N -2.38 0.12 -2.03; N 2.13 0.11 2.30; N 2.14 2.31 0.13; N -0.09 2.29 2.25; N -2.31 0.09 2.27; N -2.29 2.30 0.12; N 0.80 -1.56 -2.92"}, "path": {"about": "Energies here are r²SCAN's with the quicker settings, over form A, which is the lowest with the final ones. These hops can be repeated without end, and each round advances the guest by 4.4 Å along [1 0 0] on average.", "forms": {"A": {"energy, eV": 0.0, "form": "The guest lies off the sites, 2.08 Å from the nearest."}, "B": {"energy, eV": 0.98, "form": "The guest lies off the sites, 1.95 Å from the nearest. Empty or shared site: N (2.9 Å from the guest). An atom of N (5.1 Å from the guest) lies off the sites, 2.16 Å from an atom of Nb."}, "C": {"energy, eV": 1.92, "form": "The guest is on a site of N, 0.14 Å from its centre. An atom of N (3.1 Å from the guest) lies off the sites, 2.14 Å from an atom of Nb."}}, "hops": [{"from": "A", "to": "B", "in which": "an atom of N moves 3.07 Å", "top, eV": 3.17}, {"from": "B", "to": "C", "in which": "the guest moves 2.87 Å", "top, eV": 2.95}, {"from": "C", "to": "B", "in which": "the guest moves 2.87 Å", "top, eV": 2.95}, {"from": "B", "to": "A", "in which": "an atom of N moves 3.07 Å", "top, eV": 3.17}]}, "run_times": ["r²SCAN relaxation of the perfect supercell, in our DFT code (112 atoms): 61 s on 16 vCPUs (AMD EPYC).", "r²SCAN single points at the full cutoff, on the fine mesh with a search for lower electronic states, and on the coarse mesh, in our DFT code (112 atoms): 877 s on 16 vCPUs (AMD EPYC).", "single points in PBEsol, RPBE, optB86b-vdW, in our DFT code (112 atoms): 143 s on 8 vCPUs (AMD EPYC).", "relaxations of a reference crystal or molecule in each functional, in our DFT code, 8 runs (1 to 7 atoms): 7 to 106 s each on 8 vCPUs (AMD EPYC).", "a search for forms and paths with the learned potential PET-OMat-S 1.0, which only proposes structures, 2 runs (113 atoms): 919 to 1,801 s each on 8 vCPUs (Intel Xeon).", "a stretch of the search for the lowest path, which is many r²SCAN relaxations and elastic bands, in our DFT code, 3 runs (113 atoms): 285 to 446 s each on one H100.", "a search for forms and paths with the learned potential PET-MAD-S 1.6, which only proposes structures (113 atoms): 3,144 s on 8 vCPUs (Intel Xeon).", "r²SCAN single points at the full cutoff, on the fine mesh with a search for lower electronic states, and on the coarse mesh, in our DFT code, 5 runs (113 atoms): 40 to 49 s each on one H100.", "single points in PBEsol, RPBE, optB86b-vdW, in our DFT code (113 atoms): 26 s on one H100."]}